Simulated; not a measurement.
{"formula": "PtAu2In6", "space_group": "Immm", "property": "Bader charges", "method": {"name": "r²SCAN, with Bader's analysis of the density", "program": "our DFT code", "known_error": "In our tests on over 100 crystals, our DFT code's and VASP's mean charges of an element differed by 0.01 e in the median, and by about 0.3 e at most, in perchlorates, where our DFT code's match a calculation with all the electrons."}, "notes": ["A Bader charge is not an oxidation state: in a salt it's usually smaller, and in an alloy it also counts how the atoms share the space.", "Our own script averages the atoms' charges, and gives any maximum of the density on a bond between two like atoms of a non-metal or metalloid to those atoms.", "Electrons between the atoms, as in an electride, count as an atom's unless the density has a maximum there.", "The values leave out spin–orbit coupling."], "values": {"mean_charges_e": {"Pt": -1.34, "Au": -1.15, "In": 0.61}, "mean_basin_volumes_Å3": {"Pt": 25.8, "Au": 26.4, "In": 21.3}}, "structure": {"cell": {"a": 4.596, "b": 6.503, "c": 13.797}, "sites": [["Pt", "2a", 0, 0, 0], ["Au", "4i", 0, 0, 0.3336], ["In", "4h", 0, 0.2579, 0.5], ["In", "8l", 0, 0.246, 0.1636]], "relaxed_in": "r²SCAN", "starting_structure": "a guess, made by putting other elements into another crystal's structure, and relaxing or resizing it with learned potentials"}, "ground_state": {"method": "r²SCAN", "program": "our DFT code", "energy_above_hull_meV_per_atom": 0, "magnetic_order": "none"}, "run_times": {"this_property": ["Our DFT code, r²SCAN single point with Bader charges (9 atoms, 480 k-points): 36 s on 4 vCPUs (AMD EPYC)."]}}